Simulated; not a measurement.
{"material": "P4/nmm WO₃(001) on Fd-3m MgSc₂S₄(100)", "family": "junctions of semiconductors and insulators", "design": {"substrate": "MgSc2S4", "film": "WO3", "fit": 1}, "method": "One abrupt interface between two stoichiometric slabs in vacuum, at 0 K, with the film strained to the substrate. Indices are on the axes of each space group's standard setting. Each crystal was relaxed beforehand in r²SCAN+rVV10 in VASP. The learned potential PET-MAD ranked its faces and endings, and with D3 chose the arrangement, and but for magnetic metals and some other magnets set the film's thinning and inner displacements and each slab's far face, which DFT holds as they are. r²SCAN+rVV10 in our DFT code (PAW, 480 eV, dipole correction) relaxed up to 6 Å on each side of the interface, and the same atoms of each slab alone, for up to three pairs of endings. The values are those of the pair with the highest work of separation less the cost of its two cuts, which is the potential's less what the bare slabs gain in DFT. Band edges are those of the unstrained bulk crystals in HSE06, plus any spin–orbit shift from r²SCAN in VASP, lined up by the atoms' potentials in each slab's middle, and followed to the interface along any field there.", "check_against_measurements": {"summary": "The valence offsets were compared with published measurements on 103 pairs, whatever face was measured, and the conduction offsets on 40, many of them derived from measured gaps. They were 0.91 and 0.93 eV off (root mean square). Half of the valence offsets were within 0.38 eV, but 19 missed by over 1 eV, and the worst by 3.9 eV. Sorted afterwards, those with a face that is said to be made neutral by a partly filled plane, or with a warning of a field, did no better than predicting no change, and those with a gap of over 6 eV were about 1.2 eV off. The work and the dipole are unchecked. About a fifth of the library was added after this comparison: most of its magnets, ordered alloys and semimetals, every crystal of over 24 atoms, and those with Pr, Nd or a noble gas.", "properties": {"valence offset": {"bar": "missed, with a mean error in a change of 0.92 eV, against a bar of 0.35 and 1.76 for predicting no change", "least_change_taken_as_resolved": "0.95 eV"}, "conduction offset": {"bar": "missed, with a mean error in a change of 0.70 eV, against a bar of 0.35 and 1.42 for predicting no change", "least_change_taken_as_resolved": "0.95 eV"}}}, "known_limit": "Our DFT code often warns that a k-mesh, which is shifted off Γ, lacks the crystal's symmetry. For 107 bulk crystals with that warning, the HSE06 gaps were within 0.1 eV of VASP's. Its effect on the slabs is untested.", "warnings": ["Nothing tests how far the two crystals would react in time, or whether this interface could be grown. Other faces, endings or oxygen contents can give very different values."], "caution": "Some of these results are doubtful; see the notes after them.", "substrate": {"formula": "MgSc2S4", "space_group": "Fd-3m", "lattice_lengths_A": [10.634, 10.634, 10.634], "face": "(100)", "cells_in_the_ending": 1, "outer_planes_before_relaxing": "ScS₂, Mg at 1.4 Å, Sc₂S₄ at 2.7 Å (the cut goes through a plane of Sc₂S₄, and leaves it partly filled, with ScS₂)", "on_the_relaxed_bare_face": "each element's outermost atom lies at a depth of 0.0 Å for S, 1.3 Å for Sc and 1.5 Å for Mg", "hse06_gap_eV": 2.61, "r2scan_rvv10_gap_without_spin_orbit_coupling_eV": 1.96, "spin_orbit_coupling_included": false, "bare_ionisation_energy_eV": 7.73, "bare_electron_affinity_eV": 5.13}, "film": {"formula": "WO3", "space_group": "P4/nmm", "lattice_lengths_A": [5.302, 5.302, 3.92], "face": "(001)", "cells_in_the_ending": 1, "outer_planes_before_relaxing": "O, WO₄ at 2.0 Å, W at 2.3 Å (the cut goes through a plane of O₂, and leaves it partly filled, with O)", "on_the_relaxed_bare_face": "each element's outermost atom lies at a depth of 0.0 Å for O and 1.7 Å for W", "note": "The lattice lengths are the unstrained crystal's, and the bare levels the strained film's.", "hse06_gap_eV": 1.66, "r2scan_rvv10_gap_without_spin_orbit_coupling_eV": 0.94, "spin_orbit_coupling_included": true, "bare_ionisation_energy_eV": 8.78, "bare_electron_affinity_eV": 7.12}, "fit": "2 cells of WO₃(001) on 1 of MgSc₂S₄(100), with [110] along [011], in 56.5 Å² and 145 atoms; the film is strained by +0.3% and +0.3% in the plane and +0.4% along its normal", "values": {"valence_offset_eV": -2.33, "conduction_offset_eV": -3.27, "work_of_separation_J_per_m2": 1.29, "shortest_distance_across_A": 2.02, "interface_dipole_eV": -1.28, "alignment": "a broken gap (type III), with the lower conduction edge in WO₃ and the higher valence edge in MgSc₂S₄"}, "standard_errors": {"valence_offset_eV": 0.2, "conduction_offset_eV": 0.2, "interface_dipole_eV": 0.2}, "definitions": {"valence_offset_eV": "The film's valence edge less the substrate's.", "conduction_offset_eV": "The film's conduction edge less the substrate's.", "work_of_separation_J_per_m2": "The energy to part the interface into two relaxed slabs, with the film still strained.", "shortest_distance_across_A": "The shortest distance between an atom of the substrate and one of the film.", "interface_dipole_eV": "How far joining raises the film's levels against the substrate's, from where a common vacuum level puts them.", "standard_errors": "Rough allowances for tied endings, a field in a slab, charge in r²SCAN's bands or a semimetal's gap on the k-mesh. They aren't statistical, and leave out the method's own error."}, "search": ["the learned potential PET-MAD, with D3's dispersion, relaxed 64 placings, and has a work of separation of 1.30 J/m² for this one", "MgSc₂S₄ ends, before relaxing and in one cell of its face, in ScS₂, Mg at 1.4 Å, Sc₂S₄ at 2.7 Å (the cut goes through a plane of Sc₂S₄, and leaves it partly filled, with ScS₂)", "WO₃ ends, before relaxing and in one cell of its face, in O, WO₄ at 2.0 Å, W at 2.3 Å (the cut goes through a plane of O₂, and leaves it partly filled, with O)"], "other_endings": [], "bonding": "shortest distance across 2.02 Å (O–Mg, the film's atom first); contacts within 1.17 times their covalent radii and 0.7 Å of both atoms' shortest: O–Mg 1.8 per nm² at 2.02 Å, O–Sc 8.8 per nm² at 2.29–2.44 Å, W–S 3.5 per nm² at 2.38–2.41 Å", "structure": {"cell_A": [[7.52, 0.0, 0.0], [0.0, 7.52, 0.0], [0.0, 0.0, 56.0]], "symbols": "S Sc S Mg S S Sc Sc S S Mg S S Sc Sc S S Mg S S Sc Sc S S Mg S S Sc Sc S S Mg S S Sc Sc S S Mg S S Sc Sc S S Mg S Sc S O W O O O O W O O W O O O O W O O W O O O O W O O W O O O O W O O W O O O O W O O W O O O O W O O W O O O O W O O W O O O O W O O W O O O O W O O W O O O O W O O W O O O O W O O W O O O O W O", "substrate_atoms": 49, "positions_from_the_learned_potential_A": [[5.63, 0.38, 6.77], [3.73, 0.36, 8.06], [1.78, 1.71, 7.5], [7.42, 0.27, 8.28], [3.67, 5.58, 9.44], [3.92, 1.96, 10.01], [1.82, 3.39, 9.54], [5.59, 3.92, 10.0], [7.28, 2.04, 10.01], [0.04, 5.49, 9.69], [3.81, 7.32, 11.26], [5.8, 3.9, 12.46], [1.83, 3.77, 12.23], [0.12, 5.68, 12.37], [0.02, 1.95, 12.48], [1.79, 0.05, 12.53], [5.83, 7.51, 12.55], [3.76, 3.76, 13.77], [-0.0, 1.77, 15.02], [-0.0, 5.75, 15.02], [5.64, -0.0, 15.1], [1.88, -0.0, 15.1], [3.76, 5.75, 15.18], [3.76, 1.77, 15.18], [-0.0, 3.76, 16.43], [1.99, -0.0, 17.68], [5.53, -0.0, 17.68], [3.76, 1.88, 17.76], [3.76, 5.64, 17.76], [5.53, 3.76, 17.83], [1.99, 3.76, 17.83], [0.0, 0.0, 19.09], [3.76, 5.51, 20.32], [3.76, 1.96, 20.29], [1.85, 3.71, 20.41], [5.63, 3.71, 20.45], [7.51, 1.95, 20.56], [7.51, 5.47, 20.35], [3.87, 7.52, 21.75], [5.76, 3.77, 23.01], [1.74, 3.75, 22.9], [7.49, 5.7, 22.88], [7.51, 1.83, 23.28], [1.81, 7.5, 23.06], [5.82, 0.01, 23.13], [3.68, 4.05, 24.31], [0.32, 5.52, 25.3], [2.07, 7.36, 25.6], [3.68, 1.79, 25.25], [3.83, 1.79, 49.23], [3.87, 1.77, 47.55], [5.68, 5.54, 47.25], [3.8, 3.7, 47.26], [5.75, 1.81, 47.29], [0.08, 3.63, 47.28], [3.87, 5.53, 46.85], [3.85, 1.79, 45.21], [3.85, 5.55, 45.13], [3.94, 1.78, 43.47], [5.72, 5.53, 43.15], [3.79, 3.67, 43.18], [5.72, 1.8, 43.2], [0.06, 3.66, 43.18], [3.94, 5.54, 42.88], [3.83, 1.78, 41.26], [3.84, 5.54, 41.16], [3.94, 1.78, 39.53], [5.72, 5.53, 39.21], [3.79, 3.67, 39.24], [5.72, 1.8, 39.27], [0.06, 3.66, 39.24], [3.94, 5.54, 38.95], [3.83, 1.78, 37.33], [3.84, 5.54, 37.22], [3.94, 1.78, 35.6], [5.72, 5.53, 35.28], [3.79, 3.67, 35.31], [5.72, 1.8, 35.33], [0.06, 3.66, 35.31], [3.94, 5.54, 35.01], [3.83, 1.78, 33.39], [3.84, 5.54, 33.29], [3.94, 1.78, 31.66], [5.72, 5.53, 31.34], [3.79, 3.67, 31.37], [5.72, 1.8, 31.4], [0.06, 3.66, 31.37], [3.94, 5.54, 31.16], [3.91, 1.77, 29.41], [3.92, 5.57, 29.37], [4.07, 1.59, 27.65], [5.75, 5.87, 27.4], [4.3, 3.61, 27.46], [5.84, 1.34, 27.46], [7.3, 3.63, 27.42], [4.05, 5.38, 27.39], [3.53, 5.56, 25.62], [0.07, 5.55, 49.23], [0.11, 5.53, 47.55], [1.92, 1.78, 47.25], [0.04, 7.46, 47.26], [1.99, 5.57, 47.29], [3.84, 7.39, 47.28], [0.11, 1.77, 46.85], [0.09, 5.55, 45.21], [0.09, 1.79, 45.13], [0.18, 5.54, 43.47], [1.96, 1.77, 43.15], [0.03, 7.43, 43.18], [1.96, 5.56, 43.2], [3.82, 7.42, 43.18], [0.18, 1.78, 42.88], [0.07, 5.54, 41.26], [0.08, 1.78, 41.16], [0.18, 5.54, 39.53], [1.96, 1.77, 39.21], [0.03, 7.43, 39.24], [1.96, 5.56, 39.27], [3.82, 7.42, 39.24], [0.18, 1.78, 38.95], [0.07, 5.54, 37.33], [0.08, 1.78, 37.22], [0.18, 5.54, 35.6], [1.96, 1.77, 35.28], [0.03, 7.43, 35.31], [1.96, 5.56, 35.33], [3.82, 7.42, 35.31], [0.18, 1.78, 35.01], [0.07, 5.54, 33.39], [0.08, 1.78, 33.29], [0.18, 5.54, 31.66], [1.96, 1.77, 31.34], [0.03, 7.43, 31.37], [1.96, 5.56, 31.4], [3.82, 7.42, 31.37], [0.17, 1.77, 31.12], [7.45, 5.56, 29.43], [0.06, 1.76, 29.36], [0.3, 5.58, 27.71], [2.0, 2.12, 27.59], [0.66, 7.4, 27.45], [2.03, 5.11, 27.76], [3.44, 7.37, 27.4], [0.27, 1.9, 27.28], [0.4, 1.6, 25.48]], "relaxed_positions_A": [[5.63, 0.38, 6.77], [3.73, 0.36, 8.06], [1.78, 1.71, 7.5], [7.42, 0.27, 8.28], [3.67, 5.58, 9.44], [3.92, 1.96, 10.01], [1.82, 3.39, 9.54], [5.59, 3.92, 10.0], [7.28, 2.04, 10.01], [0.04, 5.49, 9.69], [3.81, 7.32, 11.26], [5.8, 3.9, 12.46], [1.83, 3.77, 12.23], [0.12, 5.68, 12.37], [0.02, 1.95, 12.48], [1.79, 0.05, 12.53], [5.83, 7.51, 12.55], [3.76, 3.76, 13.77], [0.0, 1.77, 15.02], [0.0, 5.75, 15.02], [5.64, 0.0, 15.1], [1.88, 0.0, 15.1], [3.76, 5.75, 15.18], [3.76, 1.77, 15.18], [0.0, 3.76, 16.43], [1.99, 0.0, 17.68], [5.53, 0.0, 17.68], [3.76, 1.88, 17.76], [3.76, 5.64, 17.76], [5.53, 3.76, 17.83], [1.99, 3.76, 17.83], [0.0, 0.0, 19.09], [3.76, 5.49, 20.34], [3.76, 1.97, 20.31], [1.86, 3.71, 20.4], [5.63, 3.7, 20.42], [7.51, 1.94, 20.59], [7.5, 5.47, 20.38], [3.9, 7.51, 21.74], [5.76, 3.76, 23.03], [1.71, 3.75, 22.92], [7.46, 5.7, 22.9], [7.51, 1.83, 23.26], [1.83, 7.49, 23.09], [5.81, 0.01, 23.21], [3.67, 4.06, 24.26], [0.33, 5.54, 25.37], [2.09, 7.36, 25.58], [3.67, 1.83, 25.32], [3.83, 1.8, 49.25], [3.87, 1.78, 47.57], [5.68, 5.55, 47.27], [3.8, 3.72, 47.28], [5.75, 1.82, 47.3], [0.08, 3.64, 47.29], [3.87, 5.54, 46.87], [3.85, 1.8, 45.23], [3.85, 5.56, 45.15], [3.94, 1.79, 43.49], [5.72, 5.54, 43.17], [3.79, 3.68, 43.19], [5.72, 1.81, 43.22], [0.06, 3.67, 43.2], [3.94, 5.55, 42.9], [3.83, 1.79, 41.28], [3.84, 5.55, 41.17], [3.94, 1.79, 39.55], [5.72, 5.54, 39.23], [3.79, 3.68, 39.26], [5.72, 1.81, 39.28], [0.06, 3.67, 39.26], [3.94, 5.55, 38.97], [3.83, 1.79, 37.34], [3.84, 5.55, 37.24], [3.94, 1.79, 35.62], [5.72, 5.54, 35.3], [3.79, 3.68, 35.32], [5.72, 1.81, 35.35], [0.06, 3.67, 35.33], [3.94, 5.55, 35.03], [3.83, 1.79, 33.41], [3.84, 5.55, 33.31], [3.94, 1.79, 31.68], [5.72, 5.54, 31.36], [3.79, 3.68, 31.39], [5.72, 1.81, 31.42], [0.06, 3.67, 31.39], [3.94, 5.55, 31.17], [3.92, 1.76, 29.46], [3.92, 5.6, 29.4], [4.05, 1.59, 27.69], [5.74, 5.86, 27.44], [4.28, 3.62, 27.52], [5.82, 1.35, 27.49], [7.3, 3.63, 27.45], [4.02, 5.38, 27.39], [3.54, 5.54, 25.62], [0.07, 5.56, 49.25], [0.11, 5.54, 47.57], [1.92, 1.79, 47.27], [0.04, 7.48, 47.28], [1.99, 5.58, 47.3], [3.84, 7.4, 47.29], [0.11, 1.78, 46.87], [0.09, 5.56, 45.23], [0.09, 1.8, 45.15], [0.18, 5.55, 43.49], [1.96, 1.78, 43.17], [0.03, 7.44, 43.19], [1.96, 5.57, 43.22], [3.82, 7.43, 43.2], [0.18, 1.79, 42.9], [0.07, 5.55, 41.28], [0.08, 1.79, 41.17], [0.18, 5.55, 39.55], [1.96, 1.78, 39.23], [0.03, 7.44, 39.26], [1.96, 5.57, 39.28], [3.82, 7.43, 39.26], [0.18, 1.79, 38.97], [0.07, 5.55, 37.34], [0.08, 1.79, 37.24], [0.18, 5.55, 35.62], [1.96, 1.78, 35.3], [0.03, 7.44, 35.32], [1.96, 5.57, 35.35], [3.82, 7.43, 35.33], [0.18, 1.79, 35.03], [0.07, 5.55, 33.41], [0.08, 1.79, 33.31], [0.18, 5.55, 31.68], [1.96, 1.78, 31.36], [0.03, 7.44, 31.39], [1.96, 5.57, 31.42], [3.82, 7.43, 31.39], [0.17, 1.79, 31.14], [7.48, 5.54, 29.5], [0.05, 1.78, 29.39], [0.28, 5.6, 27.75], [2.0, 2.12, 27.63], [0.63, 7.41, 27.54], [2.03, 5.14, 27.79], [3.43, 7.37, 27.44], [0.26, 1.91, 27.3], [0.4, 1.6, 25.51]], "largest_force_eV_per_A": 0.078}, "notes_on_the_results": {"warnings": ["The slab of MgSc₂S₄ carries a field, by which its levels are put 0.30 eV higher at the interface than in its middle. The values are less sure for that.", "MgSc₂S₄'s bare levels, and so the dipole, are those of its partly filled plane, and may be far from a real surface's. So may the line-up, where the crystals hardly bond.", "The slab of WO₃ carries a field, by which its levels are put 0.32 eV lower at the interface than in its middle. The values are less sure for that.", "WO₃'s bare levels, and so the dipole, are those of its partly filled plane, and may be far from a real surface's. So may the line-up, where the crystals hardly bond.", "In r²SCAN's narrower gaps the two crystals' bands overlap, so charge that passes between them may make the offsets too small.", "Alone, the slab of MgSc₂S₄ has rearranged, moving an atom of S by 2.0 Å. Its bare levels are that slab's, and the work is measured against it."]}, "run_times": ["structure search with the learned potential PET-MAD and D3 (145 atoms): 538 s on 16 vCPUs (AMD EPYC).", "r²SCAN+rVV10 potentials and edges of a bulk crystal in our DFT code, 2 runs (8 to 14 atoms): 8 to 10 s each on 16 vCPUs (AMD EPYC, Intel Xeon).", "HSE06 band edges of a bulk crystal in our DFT code, 2 runs (8 to 14 atoms): 5 to 12 s each on 16 vCPUs (AMD EPYC).", "r²SCAN+rVV10 relaxation of a slab in our DFT code, 3 runs (49 to 145 atoms): 36 to 324 s each on 16 vCPUs (AMD EPYC, Intel Xeon).", "r²SCAN+rVV10 single point of a slab in our DFT code, 3 runs (49 to 145 atoms): 33 to 212 s each on 16 vCPUs (AMD EPYC, Intel Xeon)."]}